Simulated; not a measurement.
{"series": "The (100) films of PdSi (MnP type) with both faces ending in Si that, as cut, lies 0.97 Å above the next layer, of Pd", "what_changes": "the thickness", "about": "These values are gathered from the members' own records, and the series may have further members that aren't given here. A pair of members is compared in the methods that have both. The methods disagree on it if two put it in opposite orders, each by more than any stated margin, and it's otherwise too close to tell if one is within that margin. Signs are counted likewise. A percentage is null where the mean size is within the margin. Agreement between methods doesn't show that they're right.", "quantities": [{"quantity": "the ballistic conductance per area along [010], in 1/(fΩ m²)", "methods_and_checks": ["Plane-wave DFT in VASP, for perfect, free-standing cuts through the crystal, relaxed in r²SCAN in their shortest repeat, and scaled to each other method's lattice. PBEsol+SOC has spin–orbit coupling. Sizes are nominal. The ballistic conductance counts the open channels at 300 K, and isn't a resistivity. It hasn't been checked against measurements."], "members": [{"member": "0.56 nm, of Pd4Si4", "r²SCAN": 0.449, "PBEsol": 0.505, "RPBE": 0.473, "PBEsol+SOC": 0.493}, {"member": "0.84 nm, of Pd6Si6", "r²SCAN": 0.456, "PBEsol": 0.466, "RPBE": 0.443, "PBEsol+SOC": 0.477}, {"member": "1.12 nm, of Pd8Si8", "r²SCAN": 0.418, "PBEsol": 0.424, "RPBE": 0.405, "PBEsol+SOC": 0.421}, {"member": "1.68 nm, of Pd12Si12", "r²SCAN": 0.399, "PBEsol": 0.422, "RPBE": 0.402, "PBEsol+SOC": 0.405}], "agreement": {"margin": 0.01, "all methods": {"on_each_member's_sign": {"agree": 4, "disagree": 0}, "on_each_pair's_order": {"agree": 4, "disagree": 0, "too_close_to_tell": 2}}, "PBEsol against r²SCAN": {"on_each_member's_sign": {"agree": 4, "disagree": 0}, "on_each_pair's_order": {"agree": 4, "disagree": 0, "too_close_to_tell": 2}, "mean_difference": 0.0237, "mean_absolute_difference_as_percent_of_the_mean_size": 5.5, "mean_absolute_difference_in_changes_between_members_as_percent_of_their_mean_size": 80.7}, "RPBE against r²SCAN": {"on_each_member's_sign": {"agree": 4, "disagree": 0}, "on_each_pair's_order": {"agree": 4, "disagree": 0, "too_close_to_tell": 2}, "mean_difference": 0.00025, "mean_absolute_difference_as_percent_of_the_mean_size": 3.1, "mean_absolute_difference_in_changes_between_members_as_percent_of_their_mean_size": 62.9}, "PBEsol+SOC against r²SCAN": {"on_each_member's_sign": {"agree": 4, "disagree": 0}, "on_each_pair's_order": {"agree": 5, "disagree": 0, "too_close_to_tell": 1}, "mean_difference": 0.0185, "mean_absolute_difference_as_percent_of_the_mean_size": 4.3, "mean_absolute_difference_in_changes_between_members_as_percent_of_their_mean_size": 68.3}}}, {"quantity": "the ballistic conductance per area along [001], in 1/(fΩ m²)", "methods_and_checks": ["Plane-wave DFT in VASP, for perfect, free-standing cuts through the crystal, relaxed in r²SCAN in their shortest repeat, and scaled to each other method's lattice. PBEsol+SOC has spin–orbit coupling. Sizes are nominal. The ballistic conductance counts the open channels at 300 K, and isn't a resistivity. It hasn't been checked against measurements."], "members": [{"member": "0.56 nm, of Pd4Si4", "r²SCAN": 0.423, "PBEsol": 0.463, "RPBE": 0.44, "PBEsol+SOC": 0.441}, {"member": "0.84 nm, of Pd6Si6", "r²SCAN": 0.218, "PBEsol": 0.251, "RPBE": 0.214, "PBEsol+SOC": 0.232}, {"member": "1.12 nm, of Pd8Si8", "r²SCAN": 0.367, "PBEsol": 0.367, "RPBE": 0.359, "PBEsol+SOC": 0.347}, {"member": "1.68 nm, of Pd12Si12", "r²SCAN": 0.359, "PBEsol": 0.374, "RPBE": 0.317, "PBEsol+SOC": 0.36}], "agreement": {"margin": 0.01, "all methods": {"on_each_member's_sign": {"agree": 4, "disagree": 0}, "on_each_pair's_order": {"agree": 5, "disagree": 1}}, "PBEsol against r²SCAN": {"on_each_member's_sign": {"agree": 4, "disagree": 0}, "on_each_pair's_order": {"agree": 5, "disagree": 0, "too_close_to_tell": 1}, "mean_difference": 0.022, "mean_absolute_difference_as_percent_of_the_mean_size": 6.4, "mean_absolute_difference_in_changes_between_members_as_percent_of_their_mean_size": 22.2}, "RPBE against r²SCAN": {"on_each_member's_sign": {"agree": 4, "disagree": 0}, "on_each_pair's_order": {"agree": 5, "disagree": 0, "too_close_to_tell": 1}, "mean_difference": -0.00925, "mean_absolute_difference_as_percent_of_the_mean_size": 5.2, "mean_absolute_difference_in_changes_between_members_as_percent_of_their_mean_size": 29.1}, "PBEsol+SOC against r²SCAN": {"on_each_member's_sign": {"agree": 4, "disagree": 0}, "on_each_pair's_order": {"agree": 5, "disagree": 0, "too_close_to_tell": 1}, "mean_difference": 0.00325, "mean_absolute_difference_as_percent_of_the_mean_size": 3.9, "mean_absolute_difference_in_changes_between_members_as_percent_of_their_mean_size": 20.4}}}, {"quantity": "the excess energy over the bulk and any surplus element, for the nominal surface, as a mean of both faces, in J/m²", "methods_and_checks": ["Plane-wave DFT in VASP, for perfect, free-standing cuts through the crystal, relaxed in r²SCAN in their shortest repeat, and scaled to each other method's lattice. PBEsol+SOC has spin–orbit coupling. Sizes are nominal. The ballistic conductance counts the open channels at 300 K, and isn't a resistivity. It hasn't been checked against measurements."], "members": [{"member": "0.56 nm, of Pd4Si4", "r²SCAN": 1.62, "PBEsol": 1.78, "RPBE": 1.27}, {"member": "0.84 nm, of Pd6Si6", "r²SCAN": 1.64, "PBEsol": 1.8, "RPBE": 1.28}, {"member": "1.12 nm, of Pd8Si8", "r²SCAN": 1.65, "PBEsol": 1.8, "RPBE": 1.3}, {"member": "1.68 nm, of Pd12Si12", "r²SCAN": 1.64, "PBEsol": 1.8, "RPBE": 1.29}], "agreement": {"margin": 0.03, "all methods": {"on_each_member's_sign": {"agree": 4, "disagree": 0}, "on_each_pair's_order": {"agree": 0, "disagree": 0, "too_close_to_tell": 6}}, "PBEsol against r²SCAN": {"on_each_member's_sign": {"agree": 4, "disagree": 0}, "on_each_pair's_order": {"agree": 0, "disagree": 0, "too_close_to_tell": 6}, "mean_difference": 0.158, "mean_absolute_difference_as_percent_of_the_mean_size": 9.6, "mean_absolute_difference_in_changes_between_members_as_percent_of_their_mean_size": null}, "RPBE against r²SCAN": {"on_each_member's_sign": {"agree": 4, "disagree": 0}, "on_each_pair's_order": {"agree": 0, "disagree": 0, "too_close_to_tell": 6}, "mean_difference": -0.352, "mean_absolute_difference_as_percent_of_the_mean_size": 21.5, "mean_absolute_difference_in_changes_between_members_as_percent_of_their_mean_size": null}}}]}